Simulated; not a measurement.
{"subject": "Diffusion of Al along the Σ9 (221)[1-10] symmetric tilt boundary of Ir (fcc)", "series": ["Solutes and the host's own atoms diffusing along the Σ9 (221)[1-10] symmetric tilt boundary of Ir (fcc), in which the moving element changes", "Diffusion of Al along grain boundaries of Ir (fcc), in which the boundary changes", "Diffusion of Al along the Σ9 (221)[1-10] symmetric tilt boundary of metals, in which the host changes"], "method": "Plane-wave PAW r²SCAN, at a cutoff of 570 eV, with no spin–orbit coupling, zero-point energy, tunnelling or entropy. The periodic cell has 152 sites and one defect, 9.8 Å from its images. Its size is fixed, as are the atoms at its second boundary, 12.5 Å away. The perfect crystal's cell has 108 sites, and meshes that are about as dense. A learned potential proposed the defect's forms and the hops between them, some of several atoms at once, within about 4.5 Å of the boundary. An optimiser of ours then relaxed on r²SCAN's forces the forms that might be lowest, and the forms and saddles of the lowest routes, aiming at 0.03 eV/Å, on 4 k-points and with a Gaussian smearing of 0.25 eV. Those runs had no spin. It passed by those of the host's hops that the potential, corrected by the case's DFT results, put about 0.3 eV or more under their route's top. Hops in which atoms pass from site to site in a ring round the cell were left out. Each relaxed hop was traced from end to end, in steps that move no atom by more than about 1 Å, so a short one may have no points but its ends and its top. No frequencies were calculated. Each energy is a single point on 28 k-points, with a search for lower electronic states, extrapolated from a smearing of 0.15 eV. There the program solves a few k-points and interpolates to the rest, and the search's trials take a coarser mesh. The other methods are such single points on r²SCAN's deciding structures, on 28 k-points, scaled to their own volume of Ir: PBEsol (330 eV, lengths × 0.9959) and RPBE (330 eV, lengths × 1.011). Lengths, charges and moments are r²SCAN's. A route is a chain of hops that carries Al on without end, at least partly along the named direction, and its migration barrier is its highest point over that defect's lowest form. A guest and its vacancy or extra atom travel together, within about half the cell's width, so routes on which they part are left out. Each activation energy counts from the lowest state in its own cell, so where the boundary binds the mover it can have a higher one than the crystal and still carry more. An activation energy adds the cost of forming that defect from the lowest state of Al in the same cell, with the host's atoms taken from or given to the perfect crystal.", "known_errors": "In random cases without a gap, a second search, twice as hard and on another potential, changed the easiest direction's value by 0.03 eV on average (2% of the mean value), and by over 0.1 eV in 4 of 32, and the other direction's by 0.02 eV on average (1% of the mean value), and by over 0.1 eV in 3 of 32. In tests, mostly of metals' grain boundaries, a new search in a cell of about twice the area changed the easiest direction's value by 0.15 eV on average (8% of the mean value), and by over 0.1 eV in 7 of 12, and the other direction's by 0.13 eV on average (6% of the mean value), and by over 0.1 eV in 3 of 11. One ordered boundary or interface at 0 K isn't a real one, which is more disordered and has many routes.", "lab_check": "This sort missed its lab check, of activation energies in metals. Differences between guests in one metal were off by 0.41 eV, or 148% of their measured size. Differences between metals' self-diffusion were off by 0.50 eV, or 54% of their measured size. Most guests' measurements are of the triple product, which includes segregation, and were compared with the route's top over the guest in the perfect crystal. The median of three of our higher-energy boundaries stood for a polycrystal. Each was taken in its easiest direction, though a real polycrystal needs the harder ones too.", "clean_boundary": {"method": "r²SCAN", "crystal": "fcc", "sigma": 9, "disorientation_deg": 38.94, "energy_J_m2": 1.286, "excess_volume_A": 0.3, "work_of_separation_J_m2": 4.45, "roomiest_hole_radius_A": 2.12, "roomiest_hole_radius_in_the_bulk_A": 1.92, "repeat_in_coincidence_cells": 1, "found_by": "A search of 1,811 trials on interatomic potentials, ranked by the learned PET-MAD, varied the grains' slide, the boundary's number of atoms and its repeat, at the crystal's composition. r²SCAN relaxed the lowest candidates, and this is the lowest of those that ended soundly, or the simplest that ties with it."}, "in_the_perfect_crystal": [{"defect": "Al on a site", "searched": {"PET-MAD": {"starts": 5, "forms": 1}, "r²SCAN": {"forms": 1}}, "forms": [{"form": "A", "Al": {"neighbours_A": {"Ir": [2.71, 2.71, 2.71, 2.71, 2.71, 2.71, 2.71, 2.71, 2.71, 2.71, 2.71, 2.71]}, "next_atom_beyond_those_A": 3.83, "Voronoi_volume_A3": 14.1, "from_the_nearest_Ir_site_A": 0.0, "Bader_charge_e": 2.32}, "over_the_lowest_form_eV": {"r²SCAN": 0.0}}], "lowest_form_over_the_lowest_state_of_Al_here_eV": {"r²SCAN": 0.0, "PBEsol": 0.0, "RPBE": 0.0}}, {"defect": "Al in place of Ir, with one Ir vacancy", "searched": {"PET-MAD": {"starts": 20, "forms": 4, "paths": 6}, "r²SCAN": {"forms": 3, "paths": 2}}, "forms": [{"form": "A", "Al": {"neighbours_A": {"Ir": [2.69, 2.69, 2.69, 2.69, 2.71, 2.71, 2.71, 2.73, 2.73, 2.73, 2.73, 2.78]}, "next_atom_beyond_those_A": 3.79, "Voronoi_volume_A3": 14.2, "from_the_nearest_Ir_site_A": 0.05, "Bader_charge_e": 2.32}, "emptiest_Ir_site_before_it_was_emptied": {"neighbours_A": {"Ir": [2.72, 2.72, 2.72, 2.72, 2.72, 2.72, 2.72, 2.72, 2.72, 2.72, 2.72, 2.72]}, "next_atom_beyond_those_A": 3.84, "Voronoi_volume_A3": 14.2}, "nearest_atom_to_that_site_now_A": 2.67, "Al_to_that_A": 5.38, "over_the_lowest_form_eV": {"r²SCAN": 0.0}}, {"form": "B", "Al": {"neighbours_A": {"Ir": [2.65, 2.65, 2.65, 2.65, 2.69, 2.7, 2.77, 2.77, 2.77, 2.77, 2.81]}, "next_atom_beyond_those_A": 3.72, "Voronoi_volume_A3": 15.4, "from_the_nearest_Ir_site_A": 0.12, "Bader_charge_e": 2.27}, "emptiest_Ir_site_before_it_was_emptied": {"neighbours_A": {"Ir": [2.72, 2.72, 2.72, 2.72, 2.72, 2.72, 2.72, 2.72, 2.72, 2.72, 2.72, 2.72]}, "next_atom_beyond_those_A": 3.84, "Voronoi_volume_A3": 14.2}, "nearest_atom_to_that_site_now_A": 2.6, "Al_to_that_A": 2.6, "over_the_lowest_form_eV": {"r²SCAN": 0.11}}], "lowest_form_over_the_lowest_state_of_Al_here_eV": {"r²SCAN": 1.61, "PBEsol": 1.85, "RPBE": 1.52}, "main_hops": [{"hop": 1, "between_forms": ["B", "B"], "atoms_that_move_A": [["Al", 2.48]], "Al_at_the_top": {"neighbours_A": {"Ir": [2.42, 2.42, 2.42, 2.42]}, "next_atom_beyond_those_A": 2.98, "Voronoi_volume_A3": 17.5, "Bader_charge_e": 2.24}, "top_over_its_two_ends_eV": {"r²SCAN": [0.69, 0.69]}, "top_over_the_lowest_form_eV": {"r²SCAN": 0.81}}, {"hop": 2, "between_forms": ["B", "B"], "atoms_that_move_A": [["Ir", 2.68]], "Ir_at_the_top": {"neighbours_A": {"Al": [2.41], "Ir": [2.46, 2.5, 2.58, 2.8, 2.8, 3.06, 3.07]}, "next_atom_beyond_those_A": 3.48, "Voronoi_volume_A3": 17.8, "Bader_charge_e": -0.36}, "top_over_its_two_ends_eV": {"r²SCAN": [2.39, 2.39]}, "top_over_the_lowest_form_eV": {"r²SCAN": 2.5}}], "lowest_route_in_any_direction": {"hops_in_a_repeat": 4, "repeat_A": 2.72, "highest_hop": 2, "migration_barrier_eV": {"r²SCAN": 2.5, "PBEsol": 2.6, "RPBE": 2.33}}}, {"defect": "Al as an interstitial, or on a site beside an interstitial Ir atom", "not_calculated": "The learned potential put this defect's forms, and any routes that it found, over 1 eV above another's."}], "at_the_boundary": [{"defect": "Al on a site", "searched": {"PET-MAD": {"starts": 23, "forms": 7}, "r²SCAN": {"forms": 3}}, "forms": [{"form": "A", "Al": {"height_A": 3.61, "neighbours_A": {"Ir": [2.62, 2.68, 2.69, 2.71, 2.71, 2.72, 2.72, 2.72, 2.73, 2.77, 2.77, 2.78]}, "next_atom_beyond_those_A": 3.76, "Voronoi_volume_A3": 14.2, "from_the_nearest_Ir_site_A": 0.08, "Bader_charge_e": 2.32}, "over_the_lowest_form_eV": {"r²SCAN": 0.0}}], "lowest_form_over_the_lowest_state_of_Al_here_eV": {"r²SCAN": 0.0, "PBEsol": 0.0, "RPBE": 0.0}}, {"defect": "Al in place of Ir, with one Ir vacancy", "searched": {"PET-MAD": {"starts": 176, "forms": 198, "paths": 1154}, "r²SCAN": {"forms": 13, "paths": 11, "further_tops_looked_at": 13}}, "forms": [{"form": "A", "Al": {"height_A": 0.47, "neighbours_A": {"Ir": [2.6, 2.6, 2.69, 2.69, 2.7, 2.7, 2.72, 2.73, 2.74]}, "next_atom_beyond_those_A": 3.65, "Voronoi_volume_A3": 17.6, "from_the_nearest_Ir_site_A": 0.13, "Bader_charge_e": 2.21}, "emptiest_Ir_site_before_it_was_emptied": {"height_A": 1.17, "neighbours_A": {"Ir": [2.56, 2.64, 2.64, 2.68, 2.68, 2.68, 2.72, 2.72, 2.76, 2.76]}, "next_atom_beyond_those_A": 3.37, "Voronoi_volume_A3": 15.4}, "nearest_atom_to_that_site_now_A": 2.43, "Al_to_that_A": 2.43, "over_the_lowest_form_eV": {"r²SCAN": 0.0}}, {"form": "B", "Al": {"height_A": 1.04, "neighbours_A": {"Ir": [2.56, 2.58, 2.59, 2.72, 2.74, 2.76, 2.76, 2.76, 2.76, 2.8]}, "next_atom_beyond_those_A": 3.27, "Voronoi_volume_A3": 15.6, "from_the_nearest_Ir_site_A": 0.12, "Bader_charge_e": 2.25}, "emptiest_Ir_site_before_it_was_emptied": {"height_A": 1.17, "neighbours_A": {"Ir": [2.56, 2.64, 2.64, 2.68, 2.68, 2.68, 2.72, 2.72, 2.76, 2.76]}, "next_atom_beyond_those_A": 3.37, "Voronoi_volume_A3": 15.4}, "nearest_atom_to_that_site_now_A": 2.51, "Al_to_that_A": 4.86, "over_the_lowest_form_eV": {"r²SCAN": 0.16}}, {"form": "C", "Al": {"height_A": 0.04, "neighbours_A": {"Ir": [2.75, 2.75, 2.78, 2.78, 2.83, 2.92, 2.92, 2.97, 2.97, 3.12, 3.12]}, "next_atom_beyond_those_A": 3.6, "Voronoi_volume_A3": 18.8, "from_the_nearest_Ir_site_A": 1.22, "Bader_charge_e": 2.04}, "emptiest_Ir_site_before_it_was_emptied": {"height_A": 0.55, "neighbours_A": {"Ir": [2.56, 2.64, 2.64, 2.65, 2.68, 2.68, 2.7, 2.7, 2.72, 2.72]}, "next_atom_beyond_those_A": 3.73, "Voronoi_volume_A3": 14.9}, "nearest_atom_to_that_site_now_A": 1.54, "Al_to_that_A": 1.54, "over_the_lowest_form_eV": {"r²SCAN": 0.27}}, {"form": "D", "Al": {"height_A": 0.55, "neighbours_A": {"Ir": [2.53, 2.62, 2.62, 2.62, 2.63, 2.65, 2.68, 2.68, 2.71, 2.86]}, "next_atom_beyond_those_A": 3.7, "Voronoi_volume_A3": 14.6, "from_the_nearest_Ir_site_A": 0.03, "Bader_charge_e": 2.24}, "emptiest_Ir_site_before_it_was_emptied": {"height_A": 1.17, "neighbours_A": {"Ir": [2.56, 2.64, 2.64, 2.68, 2.68, 2.68, 2.72, 2.72, 2.76, 2.76]}, "next_atom_beyond_those_A": 3.37, "Voronoi_volume_A3": 15.4}, "nearest_atom_to_that_site_now_A": 2.49, "Al_to_that_A": 4.7, "over_the_lowest_form_eV": {"r²SCAN": 0.46}}, {"form": "E", "Al": {"height_A": 1.13, "neighbours_A": {"Ir": [2.51, 2.51, 2.61, 2.65, 2.67, 2.71, 2.77, 2.81, 2.83, 2.94]}, "next_atom_beyond_those_A": 3.37, "Voronoi_volume_A3": 15.4, "from_the_nearest_Ir_site_A": 0.07, "Bader_charge_e": 2.23}, "emptiest_Ir_site_before_it_was_emptied": {"height_A": 0.55, "neighbours_A": {"Ir": [2.56, 2.64, 2.64, 2.65, 2.68, 2.68, 2.7, 2.7, 2.72, 2.72]}, "next_atom_beyond_those_A": 3.73, "Voronoi_volume_A3": 14.9}, "nearest_atom_to_that_site_now_A": 1.72, "Al_to_that_A": 3.68, "host_atoms_well_off_their_sites": 1, "over_the_lowest_form_eV": {"r²SCAN": 0.84}}, {"form": "F", "Al": {"height_A": 0.91, "neighbours_A": {"Ir": [2.5, 2.57, 2.61, 2.66, 2.8, 2.89, 2.94, 2.97, 3.01, 3.05]}, "next_atom_beyond_those_A": 3.56, "Voronoi_volume_A3": 17.3, "from_the_nearest_Ir_site_A": 0.39, "Bader_charge_e": 2.13}, "emptiest_Ir_site_before_it_was_emptied": {"height_A": 0.55, "neighbours_A": {"Ir": [2.56, 2.64, 2.64, 2.65, 2.68, 2.68, 2.7, 2.7, 2.72, 2.72]}, "next_atom_beyond_those_A": 3.73, "Voronoi_volume_A3": 14.9}, "nearest_atom_to_that_site_now_A": 1.69, "Al_to_that_A": 2.31, "host_atoms_well_off_their_sites": 1, "over_the_lowest_form_eV": {"r²SCAN": 0.87}}, {"form": "G", "Al": {"height_A": 0.55, "neighbours_A": {"Ir": [2.5, 2.56, 2.57, 2.59, 2.63, 2.64, 2.67, 2.73, 2.82, 3.12]}, "next_atom_beyond_those_A": 3.67, "Voronoi_volume_A3": 14.8, "from_the_nearest_Ir_site_A": 0.07, "Bader_charge_e": 2.23}, "emptiest_Ir_site_before_it_was_emptied": {"height_A": 0.55, "neighbours_A": {"Ir": [2.56, 2.64, 2.64, 2.65, 2.68, 2.68, 2.7, 2.7, 2.72, 2.72]}, "next_atom_beyond_those_A": 3.73, "Voronoi_volume_A3": 14.9}, "nearest_atom_to_that_site_now_A": 1.73, "Al_to_that_A": 2.65, "host_atoms_well_off_their_sites": 1, "over_the_lowest_form_eV": {"r²SCAN": 1.12}}], "lowest_form_over_the_lowest_state_of_Al_here_eV": {"r²SCAN": 1.23, "PBEsol": 1.31, "RPBE": 1.11}, "main_hops": [{"hop": 1, "between_forms": ["C", "B"], "atoms_that_move_A": [["Ir", 2.43], ["Al", 1.12]], "Al_at_the_top": {"height_A": 0.07, "neighbours_A": {"Ir": [2.7, 2.7, 2.75, 2.8, 2.81, 2.81, 2.87, 2.9, 2.92, 2.97, 3.22, 3.23]}, "next_atom_beyond_those_A": 3.63, "Voronoi_volume_A3": 17.3, "Bader_charge_e": 2.12}, "top_over_its_two_ends_eV": {"r²SCAN": [1.06, 1.17]}, "top_over_the_lowest_form_eV": {"r²SCAN": 1.33}}, {"hop": 2, "between_forms": ["E", "B"], "atoms_that_move_A": [["Ir", 2.47], ["Ir", 1.07]], "Ir_at_the_top": {"height_A": 0.33, "neighbours_A": {"Ir": [2.41, 2.5, 2.57, 2.62, 2.65, 2.68]}, "next_atom_beyond_those_A": 3.08, "Voronoi_volume_A3": 17.1, "Bader_charge_e": 0.02}, "top_over_its_two_ends_eV": {"r²SCAN": [0.74, 1.41]}, "top_over_the_lowest_form_eV": {"r²SCAN": 1.57}}, {"hop": 3, "between_forms": ["D", "F"], "atoms_that_move_A": [["Ir", 2.69], ["Al", 2.34], ["Ir", 1.03]], "Al_at_the_top": {"height_A": 0.57, "neighbours_A": {"Ir": [2.47, 2.51, 2.52, 2.58, 2.63, 2.79, 2.84, 2.88]}, "next_atom_beyond_those_A": 3.19, "Voronoi_volume_A3": 16.0, "Bader_charge_e": 2.22}, "top_over_its_two_ends_eV": {"r²SCAN": [1.28, 0.87]}, "top_over_the_lowest_form_eV": {"r²SCAN": 1.74}}, {"hop": 4, "between_forms": ["G", "D"], "atoms_that_move_A": [["Ir", 2.42], ["Ir", 1.01]], "Ir_at_the_top": {"height_A": 0.34, "neighbours_A": {"Ir": [2.41, 2.51, 2.58, 2.61, 2.64, 2.67]}, "next_atom_beyond_those_A": 3.03, "Voronoi_volume_A3": 17.1, "Bader_charge_e": -0.02}, "top_over_its_two_ends_eV": {"r²SCAN": [0.72, 1.38]}, "top_over_the_lowest_form_eV": {"r²SCAN": 1.84}}], "lowest_route_along_[1-10]": {"hops_in_a_repeat": 7, "repeat_A": {"[1-10]": 2.72, "[11-4]": 0.0}, "highest_hop": 2, "migration_barrier_eV": {"r²SCAN": 1.57, "PBEsol": 1.58, "RPBE": 1.42}}, "lowest_route_along_[11-4]": {"hops_in_a_repeat": 22, "repeat_A": {"[1-10]": 2.72, "[11-4]": 8.16}, "highest_hop": 4, "migration_barrier_eV": {"r²SCAN": 1.84, "PBEsol": 1.81, "RPBE": 1.66}}}, {"defect": "Al as an interstitial, or on a site beside an interstitial Ir atom", "searched": {"PET-MAD": {"starts": 144, "forms": 25, "paths": 299}, "r²SCAN": {"forms": 5, "paths": 5, "further_tops_looked_at": 5}}, "forms": [{"form": "A", "Al": {"height_A": 0.48, "neighbours_A": {"Ir": [2.27, 2.35, 2.35, 2.41, 2.51, 2.51, 2.56, 2.56]}, "next_atom_beyond_those_A": 3.38, "Voronoi_volume_A3": 12.4, "from_the_nearest_Ir_site_A": 2.04, "Bader_charge_e": 2.32}, "over_the_lowest_form_eV": {"r²SCAN": 0.0}}, {"form": "B", "Al": {"height_A": 1.4, "neighbours_A": {"Ir": [2.33, 2.47, 2.5, 2.51, 2.57, 2.64, 2.72, 2.73, 2.88]}, "next_atom_beyond_those_A": 3.18, "Voronoi_volume_A3": 14.0, "from_the_nearest_Ir_site_A": 0.37, "Bader_charge_e": 2.29}, "Ir_atom_farthest_off_a_site": {"height_A": 0.26, "neighbours_A": {"Al": [2.33], "Ir": [2.36, 2.46, 2.48, 2.58, 2.58, 2.61, 2.62]}, "next_atom_beyond_those_A": 3.31, "Voronoi_volume_A3": 13.3, "from_the_nearest_Ir_site_A": 1.96}, "Al_to_that_A": 2.33, "host_atoms_well_off_their_sites": 1, "over_the_lowest_form_eV": {"r²SCAN": 1.16}}, {"form": "C", "Al": {"height_A": 1.62, "neighbours_A": {"Ir": [2.56, 2.57, 2.61, 2.62, 2.66, 2.69, 2.79, 2.82, 2.9, 2.95, 3.03, 3.25]}, "next_atom_beyond_those_A": 3.58, "Voronoi_volume_A3": 15.3, "from_the_nearest_Ir_site_A": 0.23, "Bader_charge_e": 2.26}, "Ir_atom_farthest_off_a_site": {"height_A": 0.31, "neighbours_A": {"Ir": [2.39, 2.39, 2.44, 2.48, 2.55, 2.58, 2.6, 2.63]}, "next_atom_beyond_those_A": 3.35, "Voronoi_volume_A3": 13.5, "from_the_nearest_Ir_site_A": 1.96}, "Al_to_that_A": 4.32, "host_atoms_well_off_their_sites": 1, "over_the_lowest_form_eV": {"r²SCAN": 1.53}}, {"form": "D", "Al": {"height_A": 1.91, "neighbours_A": {"Ir": [2.41, 2.5, 2.61, 2.62, 2.64, 2.69, 2.71, 2.73, 2.78, 2.93, 2.96, 3.1]}, "next_atom_beyond_those_A": 3.66, "Voronoi_volume_A3": 13.9, "from_the_nearest_Ir_site_A": 0.31, "Bader_charge_e": 2.29}, "Ir_atom_farthest_off_a_site": {"height_A": 0.53, "neighbours_A": {"Ir": [2.38, 2.39, 2.49, 2.54, 2.58, 2.61, 2.76], "Al": [2.41]}, "next_atom_beyond_those_A": 3.07, "Voronoi_volume_A3": 13.3, "from_the_nearest_Ir_site_A": 2.01}, "Al_to_that_A": 2.41, "host_atoms_well_off_their_sites": 1, "over_the_lowest_form_eV": {"r²SCAN": 1.71}}], "lowest_form_over_the_lowest_state_of_Al_here_eV": {"r²SCAN": 1.22, "PBEsol": 1.26, "RPBE": 1.16}, "main_hops": [{"hop": 1, "between_forms": ["A", "A"], "atoms_that_move_A": [["Al", 2.72]], "Al_at_the_top": {"height_A": 0.74, "neighbours_A": {"Ir": [2.23, 2.23, 2.34, 2.4, 2.4, 2.75, 2.76]}, "next_atom_beyond_those_A": 3.29, "Voronoi_volume_A3": 13.3, "Bader_charge_e": 2.3}, "top_over_its_two_ends_eV": {"r²SCAN": [1.01, 1.01]}, "top_over_the_lowest_form_eV": {"r²SCAN": 1.01}}, {"hop": 2, "between_forms": ["B", "D"], "atoms_that_move_A": [["Al", 2.34], ["Ir", 2.09], ["Ir", 1.95]], "Al_at_the_top": {"height_A": 1.82, "neighbours_A": {"Ir": [2.32, 2.36, 2.36, 2.39, 2.47, 2.62]}, "next_atom_beyond_those_A": 2.89, "Voronoi_volume_A3": 13.1, "Bader_charge_e": 2.28}, "top_over_its_two_ends_eV": {"r²SCAN": [1.64, 1.08]}, "top_over_the_lowest_form_eV": {"r²SCAN": 2.79}}, {"hop": 3, "between_forms": ["C", "D"], "atoms_that_move_A": [["Ir", 2.21], ["Ir", 2.1]], "Ir_at_the_top": {"height_A": 0.82, "neighbours_A": {"Ir": [2.33, 2.35, 2.38, 2.44, 2.62, 2.81]}, "next_atom_beyond_those_A": 3.1, "Voronoi_volume_A3": 15.0, "Bader_charge_e": 0.04}, "top_over_its_two_ends_eV": {"r²SCAN": [1.81, 1.62]}, "top_over_the_lowest_form_eV": {"r²SCAN": 3.34}}], "lowest_route_along_[1-10]": {"hops_in_a_repeat": 1, "repeat_A": {"[1-10]": 2.72, "[11-4]": 0.0}, "highest_hop": 1, "migration_barrier_eV": {"r²SCAN": 1.01, "PBEsol": 1.03, "RPBE": 0.92}}, "lowest_route_along_[11-4]": {"hops_in_a_repeat": 10, "repeat_A": {"[1-10]": 2.72, "[11-4]": 8.16}, "highest_hop": 3, "migration_barrier_eV": {"r²SCAN": 3.34, "PBEsol": 3.49, "RPBE": 3.04}}}], "result": {"in the perfect crystal": {"carried_in_r²SCAN_by": "Al in place of Ir, with one Ir vacancy", "activation_energy_eV": {"r²SCAN": 4.11, "PBEsol": 4.45, "RPBE": 3.85}}, "along [1-10]": {"carried_in_r²SCAN_by": "Al as an interstitial, or on a site beside an interstitial Ir atom", "activation_energy_eV": {"r²SCAN": 2.23, "PBEsol": 2.29, "RPBE": 2.08}}, "along [11-4]": {"carried_in_r²SCAN_by": "Al in place of Ir, with one Ir vacancy", "activation_energy_eV": {"r²SCAN": 3.07, "PBEsol": 3.13, "RPBE": 2.77}}, "segregation_energy_eV_negative_if_bound": {"r²SCAN": -0.15, "PBEsol": -0.13, "RPBE": -0.13}, "easiest_top_over_the_lowest_state_in_the_perfect_crystal_eV": {"r²SCAN": 2.08, "PBEsol": 2.16, "RPBE": 1.95}, "easiest_direction_less_the_perfect_crystal_eV": {"r²SCAN": -1.87, "PBEsol": -2.16, "RPBE": -1.77}, "agreement": "The methods agree on the sign. In r²SCAN, PBEsol and RPBE the activation energy is lower along the boundary. They span 0.39 eV, or 18% of the largest.", "with_the_segregation_energy_counted": {"about": "That difference plus the segregation energy is the change in the activation energy of the flux of Al, while it's dilute and in equilibrium with the perfect crystal. A strongly bound one soon fills its sites, and then gains less.", "easiest_direction_less_the_perfect_crystal_eV": {"r²SCAN": -2.02, "PBEsol": -2.29, "RPBE": -1.9}, "agreement": "The methods agree on the sign. In r²SCAN, PBEsol and RPBE that flux has a lower activation energy along the boundary. They span 0.39 eV, or 17% of the largest."}, "log10_rates": {"about": "The common logarithm of (kT/h) exp(−E/kT), per second, with that activation energy as E. The prefactor is assumed, and entropies and correlation are left out, so it may be off by a few powers of ten.", "at_100_C": {"easiest direction": {"r²SCAN": -17.2, "PBEsol": -18.0, "RPBE": -15.2, "spread": 2.8}, "perfect crystal": {"r²SCAN": -42.6, "PBEsol": -47.2, "RPBE": -39.1, "spread": 8.1}}, "at_400_C": {"easiest direction": {"r²SCAN": -3.5, "PBEsol": -4.0, "RPBE": -2.4, "spread": 1.6}, "perfect crystal": {"r²SCAN": -17.6, "PBEsol": -20.2, "RPBE": -15.7, "spread": 4.5}}}}, "structures": {"of": "Al as an interstitial, or on a site beside an interstitial Ir atom, at the boundary, relaxed in r²SCAN", "cell_A": [[5.4376, 8.1564, 0.0], [-5.4376, 8.1564, 0.0], [0.0, 0.0, 24.9579]], "boundary_at_z_A": 12.48, "symbols": "Ir Ir Ir Ir Ir Ir Ir Ir Ir Ir Ir Ir Ir Ir Ir Ir Ir Ir Ir Ir Ir Ir Ir Ir Ir Ir Ir Ir Ir Ir Ir Ir Ir Ir Ir Ir Ir Ir Ir Ir Ir Ir Ir Ir Ir Ir Ir Ir Ir Ir Ir Ir Ir Ir Ir Ir Ir Ir Ir Ir Ir Ir Ir Ir Ir Ir Ir Ir Ir Ir Ir Ir Ir Ir Ir Ir Ir Ir Ir Ir Ir Ir Ir Ir Ir Ir Ir Ir Ir Ir Ir Ir Ir Ir Ir Ir Ir Ir Ir Ir Ir Ir Ir Ir Ir Ir Ir Ir Ir Ir Ir Ir Ir Ir Ir Ir Ir Ir Ir Ir Ir Ir Ir Ir Ir Ir Ir Ir Ir Ir Ir Ir Ir Ir Ir Ir Ir Ir Ir Ir Ir Ir Ir Ir Ir Ir Ir Ir Ir Ir Ir Ir Al", "lowest_form_A": [[-0.68, 14.33, 0.55], [-2.04, 8.36, 1.16], [-0.68, 10.69, 1.72], [-2.04, 14.77, 23.24], [-0.68, 12.43, 23.79], [-2.04, 10.25, 24.41], [2.04, 6.18, 0.55], [0.68, 0.2, 1.16], [2.04, 2.53, 1.72], [0.68, 6.61, 23.24], [2.04, 4.28, 23.79], [0.68, 2.1, 24.41], [2.04, 14.33, 0.55], [0.68, 8.36, 1.16], [2.04, 10.69, 1.72], [0.68, 14.77, 23.24], [2.04, 12.43, 23.79], [0.68, 10.25, 24.41], [4.76, 14.33, 0.55], [3.4, 8.36, 1.16], [4.76, 10.69, 1.72], [3.4, 14.77, 23.24], [4.76, 12.43, 23.79], [3.4, 10.25, 24.41], [-2.04, 12.91, 2.39], [-0.68, 15.18, 3.04], [-2.04, 9.3, 3.66], [-0.68, 11.55, 4.28], [-2.04, 13.82, 4.95], [-0.68, 16.1, 5.57], [-2.04, 10.19, 6.21], [-0.68, 12.43, 6.84], [-2.04, 14.72, 7.48], [-0.68, 8.83, 8.16], [-2.02, 11.09, 8.75], [-0.69, 13.34, 9.38], [-0.68, 9.68, 10.76], [-2.04, 12.0, 11.27], [-0.7, 14.16, 11.95], [-2.04, 10.14, 13.04], [-0.78, 16.06, 13.82], [-2.04, 13.77, 14.23], [-0.68, 11.55, 14.9], [-2.03, 9.32, 15.58], [-0.68, 15.16, 16.24], [-2.04, 12.92, 16.82], [-0.67, 10.66, 17.49], [-2.04, 8.36, 18.11], [-0.68, 14.27, 18.76], [-2.04, 12.03, 19.38], [-0.68, 9.74, 20.0], [-2.04, 15.63, 20.67], [-0.68, 13.38, 21.3], [-2.04, 11.1, 21.91], [-0.68, 8.84, 22.57], [0.68, 4.76, 2.4], [2.04, 7.02, 3.05], [0.68, 1.14, 3.66], [2.04, 3.39, 4.29], [0.68, 5.66, 4.96], [2.04, 7.94, 5.59], [0.68, 2.04, 6.21], [2.04, 4.28, 6.85], [0.68, 6.56, 7.49], [2.05, 0.67, 8.12], [0.68, 2.94, 8.76], [2.04, 5.21, 9.4], [0.68, 7.47, 10.07], [2.06, 1.61, 10.67], [0.68, 3.91, 11.28], [2.05, 6.06, 11.93], [0.68, 2.15, 13.07], [2.03, 7.97, 13.66], [0.68, 5.63, 14.22], [2.04, 3.4, 14.92], [0.68, 1.13, 15.59], [2.04, 7.02, 16.18], [0.68, 4.76, 16.81], [2.04, 2.49, 17.48], [0.68, 0.2, 18.12], [2.04, 6.12, 18.74], [0.68, 3.87, 19.37], [2.04, 1.59, 20.0], [0.68, 7.48, 20.67], [2.04, 5.22, 21.29], [0.68, 2.94, 21.91], [2.04, 0.68, 22.57], [0.68, 12.91, 2.37], [2.04, 15.18, 3.04], [0.68, 9.29, 3.66], [2.04, 11.55, 4.28], [0.68, 13.8, 4.92], [2.04, 16.1, 5.57], [0.68, 10.18, 6.22], [2.04, 12.43, 6.84], [0.68, 14.68, 7.39], [2.04, 8.83, 8.16], [0.68, 11.08, 8.78], [2.04, 13.34, 9.38], [0.68, 15.56, 9.85], [2.04, 9.69, 10.76], [0.68, 12.01, 11.29], [2.06, 14.16, 11.95], [0.68, 10.14, 13.03], [2.14, 16.06, 13.82], [0.68, 13.79, 14.24], [2.04, 11.55, 14.9], [0.68, 9.3, 15.56], [2.03, 15.16, 16.24], [0.68, 12.91, 16.82], [2.03, 10.66, 17.49], [0.68, 8.37, 18.1], [2.04, 14.27, 18.76], [0.68, 12.03, 19.39], [2.04, 9.74, 20.0], [0.68, 15.63, 20.67], [2.04, 13.38, 21.3], [0.68, 11.1, 21.92], [2.04, 8.84, 22.57], [3.4, 12.91, 2.39], [4.76, 15.18, 3.05], [3.4, 9.3, 3.66], [4.76, 11.55, 4.29], [3.4, 13.82, 4.95], [4.76, 16.1, 5.59], [3.4, 10.19, 6.21], [4.76, 12.44, 6.85], [3.4, 14.72, 7.48], [4.75, 8.83, 8.12], [3.38, 11.09, 8.75], [4.75, 13.37, 9.4], [3.4, 15.62, 10.05], [4.73, 9.77, 10.67], [3.4, 12.0, 11.27], [4.75, 14.21, 11.93], [3.4, 10.14, 13.04], [4.76, 16.12, 13.66], [3.4, 13.77, 14.23], [4.75, 11.55, 14.92], [3.38, 9.32, 15.58], [4.76, 15.17, 16.18], [3.4, 12.92, 16.82], [4.76, 10.65, 17.48], [3.39, 8.36, 18.11], [4.76, 14.28, 18.74], [3.4, 12.03, 19.38], [4.76, 9.74, 20.0], [3.4, 15.63, 20.67], [4.76, 13.38, 21.29], [3.4, 11.1, 21.91], [4.76, 8.84, 22.57], [-2.04, 15.62, 10.05], [0.68, 16.31, 12.0]], "top_of_the_easiest_route_A": [[-0.68, 14.33, 0.55], [-2.04, 8.36, 1.16], [-0.68, 10.69, 1.72], [-2.04, 14.77, 23.24], [-0.68, 12.43, 23.79], [-2.04, 10.25, 24.41], [2.04, 6.18, 0.55], [0.68, 0.2, 1.16], [2.04, 2.53, 1.72], [0.68, 6.61, 23.24], [2.04, 4.28, 23.79], [0.68, 2.1, 24.41], [2.04, 14.33, 0.55], [0.68, 8.36, 1.16], [2.04, 10.69, 1.72], [0.68, 14.77, 23.24], [2.04, 12.43, 23.79], [0.68, 10.25, 24.41], [4.76, 14.33, 0.55], [3.4, 8.36, 1.16], [4.76, 10.69, 1.72], [3.4, 14.77, 23.24], [4.76, 12.43, 23.79], [3.4, 10.25, 24.41], [-2.04, 12.92, 2.39], [-0.68, 15.18, 3.04], [-2.04, 9.3, 3.66], [-0.68, 11.56, 4.28], [-2.04, 13.83, 4.96], [-0.68, 16.11, 5.58], [-2.03, 10.21, 6.21], [-0.66, 12.46, 6.83], [-2.04, 14.73, 7.48], [-0.68, 8.85, 8.14], [-2.0, 11.14, 8.72], [-0.67, 13.38, 9.39], [-0.69, 9.7, 10.73], [-2.01, 12.08, 11.32], [-0.64, 14.22, 11.94], [-2.04, 10.14, 13.03], [-0.68, 16.1, 13.69], [-2.04, 13.77, 14.21], [-0.68, 11.53, 14.91], [-2.02, 9.3, 15.6], [-0.68, 15.16, 16.2], [-2.04, 12.9, 16.8], [-0.68, 10.64, 17.49], [-2.04, 8.35, 18.12], [-0.68, 14.26, 18.74], [-2.04, 12.02, 19.37], [-0.68, 9.73, 20.01], [-2.04, 15.62, 20.67], [-0.68, 13.37, 21.3], [-2.04, 11.1, 21.91], [-0.68, 8.83, 22.57], [0.68, 4.76, 2.39], [2.04, 7.02, 3.04], [0.68, 1.15, 3.66], [2.04, 3.4, 4.29], [0.68, 5.67, 4.96], [2.04, 7.95, 5.58], [0.68, 2.05, 6.21], [2.04, 4.3, 6.85], [0.68, 6.57, 7.48], [2.04, 0.69, 8.12], [0.64, 2.98, 8.72], [2.04, 5.23, 9.41], [0.68, 7.48, 10.07], [2.04, 1.87, 10.57], [0.65, 3.92, 11.32], [2.04, 6.09, 11.93], [0.69, 1.98, 13.04], [2.04, 7.95, 13.67], [0.68, 5.61, 14.21], [2.04, 3.38, 14.89], [0.66, 1.14, 15.6], [2.04, 7.0, 16.18], [0.68, 4.74, 16.8], [2.04, 2.48, 17.48], [0.68, 0.19, 18.12], [2.04, 6.1, 18.73], [0.68, 3.86, 19.37], [2.04, 1.58, 20.0], [0.68, 7.47, 20.67], [2.04, 5.21, 21.29], [0.68, 2.94, 21.91], [2.04, 0.68, 22.57], [0.68, 12.92, 2.38], [2.04, 15.18, 3.04], [0.68, 9.3, 3.66], [2.04, 11.56, 4.28], [0.68, 13.82, 4.93], [2.04, 16.11, 5.58], [0.68, 10.2, 6.22], [2.04, 12.44, 6.85], [0.69, 14.72, 7.44], [2.04, 8.84, 8.15], [0.68, 11.09, 8.76], [2.04, 13.36, 9.41], [0.6, 15.6, 9.94], [2.04, 9.69, 10.75], [0.65, 11.98, 11.26], [2.04, 13.97, 12.11], [0.67, 10.11, 13.02], [2.04, 16.03, 13.95], [0.65, 13.75, 14.29], [2.04, 11.52, 14.9], [0.68, 9.28, 15.56], [2.04, 15.1, 16.32], [0.67, 12.88, 16.82], [2.04, 10.63, 17.48], [0.68, 8.35, 18.11], [2.04, 14.25, 18.79], [0.68, 12.02, 19.39], [2.04, 9.74, 20.0], [0.68, 15.62, 20.68], [2.04, 13.37, 21.31], [0.68, 11.09, 21.92], [2.04, 8.83, 22.57], [3.4, 12.92, 2.38], [4.76, 15.18, 3.04], [3.4, 9.3, 3.66], [4.75, 11.56, 4.28], [3.39, 13.83, 4.93], [4.76, 16.11, 5.58], [3.4, 10.2, 6.22], [4.74, 12.46, 6.83], [3.39, 14.72, 7.44], [4.76, 8.85, 8.14], [3.4, 11.09, 8.76], [4.75, 13.38, 9.4], [3.48, 15.6, 9.94], [4.76, 9.7, 10.73], [3.42, 11.98, 11.26], [4.71, 14.22, 11.94], [3.41, 10.11, 13.02], [4.76, 16.1, 13.69], [3.42, 13.75, 14.29], [4.76, 11.53, 14.91], [3.4, 9.28, 15.56], [4.76, 15.16, 16.2], [3.41, 12.88, 16.82], [4.76, 10.64, 17.49], [3.39, 8.35, 18.11], [4.76, 14.26, 18.74], [3.4, 12.02, 19.39], [4.76, 9.73, 20.01], [3.4, 15.62, 20.68], [4.76, 13.37, 21.3], [3.4, 11.1, 21.92], [4.76, 8.83, 22.57], [-2.04, 15.64, 10.07], [2.04, 16.28, 11.74]]}, "run_times": ["search for forms and paths on the learned potential PET-MAD, 16 runs (107 to 153 atoms): 2 to 2,047 s each on 8 vCPUs (AMD EPYC, Intel Xeon).", "search for forms and paths on the learned potential PET-MAD, 2 runs (151 to 153 atoms): 3,351 to 4,662 s each on 16 vCPUs (AMD EPYC, Intel Xeon).", "force constants on the learned potential PET-MAD, from which DFT's optimiser starts, 14 runs (151 to 153 atoms): 45 to 234 s each on 8 vCPUs (AMD EPYC, Intel Xeon).", "r²SCAN relaxations of forms, paths and saddles in the DFT code, 17 runs (151 to 153 atoms): 15 to 144 s each on one H100.", "r²SCAN single point, with a search for lower electronic states, in the DFT code, 20 runs (108 to 153 atoms): 49 to 82 s each on one H100.", "PBEsol stresses of the perfect crystal, for its lattice, in the DFT code (1 atoms): 5 s on 16 vCPUs (AMD EPYC).", "PBEsol single point, with a search for lower electronic states, in the DFT code, 7 runs (151 to 153 atoms): 21 to 27 s each on one H100.", "RPBE stresses of the perfect crystal, for its lattice, in the DFT code (1 atoms): 5 s on 16 vCPUs (AMD EPYC).", "RPBE single point, with a search for lower electronic states, in the DFT code, 7 runs (151 to 153 atoms): 23 to 31 s each on one H100.", "r²SCAN single point, with a search for lower electronic states, in the DFT code, 2 runs (108 to 152 atoms): 49 to 52 s each on one H200.", "PBEsol single point, with a search for lower electronic states, in the DFT code (152 atoms): 20 s on one H200.", "RPBE single point, with a search for lower electronic states, in the DFT code (152 atoms): 25 s on one H200.", "r²SCAN relaxations of forms, paths and saddles in the DFT code, 5 runs (107 to 108 atoms): 408 to 703 s each on 8 vCPUs (AMD EPYC 9755).", "PBEsol single point, with a search for lower electronic states, in the DFT code, 4 runs (107 to 108 atoms): 197 to 226 s each on 8 vCPUs (AMD EPYC, AMD EPYC 9755).", "RPBE single point, with a search for lower electronic states, in the DFT code, 4 runs (107 to 108 atoms): 204 to 258 s each on 8 vCPUs (AMD EPYC, AMD EPYC 9755).", "r²SCAN single point, with a search for lower electronic states, in the DFT code, 4 runs (107 atoms): 439 to 710 s each on 16 vCPUs (AMD EPYC, AMD EPYC 9755, Intel Xeon, Intel Xeon 6975P-C)."]}